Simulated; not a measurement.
{"property": "nucleation of a metal on a surface: a small cluster, flat against heaped", "metal": "Al", "atoms": 5, "substrate": "Ti(0001)", "series": ["Al clusters on Ti(0001), by the number of atoms", "Clusters of 5 atoms on Ti(0001), by the metal", "Clusters of 5 Al atoms, by the substrate"], "slab": "The slab was cut from the bulk crystal, and its lowest 32 atoms are held. Its cell has 64 atoms.", "method": "Plane-wave PAW DFT, with a dipole correction, a 3×3 k-mesh and 0.15 eV of Gaussian smearing, from which the energies are extrapolated to none. PBEsol (cutoff 420 eV) chose the structures. r²SCAN+rVV10 (450 eV) and RPBE (420 eV) relaxed those again wherever they give a value, with no wider search. Each of these has its own lattice constant, with r²SCAN+rVV10's c/a. In the DFT code each final energy had a search for lower electronic states with collinear spins, which doesn't try every magnetic order. There is no spin–orbit, zero-point or thermal term, and no vibrations were calculated. The free atom is in each method's lowest state, which needn't be the real atom's.", "search": "The learned potentials PET-MAD-S v1.6.0 and PET-OMat-S v1.0.0 (with D3) relaxed 220 random, grown and altered starts, and any that split or came within 4.3 Å of its periodic image was dropped. PBEsol at 420 eV on a 2×2 k-mesh shifted off Γ began to relax 13 of their low structures, and went on with 6, of which 3 had the full settings. A potential also chose some of the relaxations' steps, but every structure here ends on DFT's own forces (at most 0.06 eV/Å, or 0.08 in the other relaxed methods).", "definitions": "A cluster is heaped if an atom sits on top of others, or stands over 1.2 Å above one and clearly further from the slab, so an upright one counts. Any other is called flat, and can be tilted, puckered or even three-dimensional. Either may be a saddle. One under which a bond of the slab has parted counts apart, as reacted. Reactions, alloying and defects weren't searched for. But for their difference, the energies are of the lower of flat and heaped, and a positive binding is a gain.", "known_errors": "This method missed our own marks against measurements. In r²SCAN+rVV10, dimers' binding on metals had a median error of 47% (0.09 eV; always guessing the measured median gives 34%), too strong in 6 of 14, with the right sign in 10 of 11 changes over 0.1 eV. Lone atoms' binding, nearly all on metals, had a median error of 26% (0.53 eV; always guessing the measured median gives 15%), too strong in 21 of 26, with the right sign in 48 of 62 changes over 0.1 eV. Whether the flat cluster of six is the lower gave the observed wetting in 50 of 59 pairs, and wrongly said 'wets' in 9 and 'does not wet' in 0, while guessing that metals alone are wetted gets 50. No nitride, silica or passivated face was among these. A search of twice the effort from another seed, on 25 random pairs of this sort, ended over 0.1 eV lower for 8 of 129 structures and as much higher for 1 (by at most 1.2 eV, or 11% of that one's binding against free atoms). It found 6 forms that the first hadn't, and missed 3. With a denser mesh (and a metal one layer thicker) or a wider sheet, the binding per atom of 12 clusters of four against free atoms moved by at most 0.09 eV (2%). Heaped less flat moved by at most 0.11 eV (10% of its mean size), but for one case whose new search missed the lowest heap, by 2.0 eV.", "doubts": ["Some of these results are doubtful; see the notes after them."], "energies_eV": {"heaped less flat, for the whole cluster (positive if flat is lower)": {"PBEsol": 1.37, "r²SCAN+rVV10": 1.34, "RPBE": 1.28}, "binding per atom, against lone adatoms": {"PBEsol": 0.29, "r²SCAN+rVV10": 0.39, "RPBE": 0.26}, "binding of the last atom, against a lone adatom": {"PBEsol": 0.48, "r²SCAN+rVV10": 0.6, "RPBE": 0.44}, "energy per atom over the bulk metal": {"PBEsol": -0.4, "r²SCAN+rVV10": -0.31, "RPBE": -0.36}, "binding per atom, against free atoms": {"PBEsol": 4.21, "r²SCAN+rVV10": 4.05, "RPBE": 3.51}, "binding against two clusters, of 3 and 2 atoms": {"PBEsol": 0.57, "r²SCAN+rVV10": 0.82, "RPBE": 0.58}}, "agreement_on_the_sign": {"heaped less flat, for the whole cluster (positive if flat is lower)": "all 3 methods agree", "binding per atom, against lone adatoms": "all 3 methods agree"}, "structures_in_PBEsol": {"surface_cell_ang": [[11.6, 0.0], [5.8, 10.05]], "flat": {"shape": "planar", "raised_atoms": 0, "distances_between_neighbours_ang": [2.66, 2.69, 2.73, 2.83, 2.85], "each_atom's_nearest_in_the_slab_ang": ["Ti 2.68, Ti 2.75, Ti 3.02, Ti 3.02", "Ti 2.60, Ti 2.71, Ti 2.83", "Ti 2.63, Ti 2.64, Ti 2.99", "Ti 2.58, Ti 2.68, Ti 2.92, Ti 2.96", "Ti 2.70, Ti 2.70, Ti 3.01, Ti 3.02"], "heights_over_the_clean_slab's_highest_atom_but_H_ang": [2.11, 2.03, 1.99, 1.98, 2.08], "largest_move_of_a_slab_atom_but_H_ang": 0.32, "atoms'_Hirshfeld_moments_muB": [0.0, 0.0, 0.0, 0.0, 0.0], "moment_of_the_cell_muB": 10.7, "work_function_eV": 4.31, "binding_within_the_cluster_lifted_off_and_frozen_eV": 7.62, "binding_of_that_frozen_cluster_to_the_slab_eV": 13.45, "distance_to_its_periodic_image_ang": 6.4, "atoms_from_its_middle_ang": ["Al -1.31 -0.57 0.07", "Al -2.21 -3.07 -0.01", "Al 3.77 0.64 -0.05", "Al -1.33 2.26 -0.06", "Al 1.08 0.74 0.04"], "nearest_slab_atoms_ang": ["Ti -2.02 3.34 -2.30", "Ti -1.99 -1.83 -2.28", "Ti 2.42 0.75 -2.30", "Ti 5.39 0.72 -2.13", "Ti -0.53 0.75 -2.13", "Ti -3.43 -4.34 -2.07", "Ti -0.61 -4.25 -2.02", "Ti 0.84 3.12 -1.81", "Ti -3.24 0.81 -1.79", "Ti 3.81 -1.69 -1.92", "Ti 0.84 -1.67 -1.74", "Ti 3.86 3.07 -1.87"]}, "heaped": {"shape": "three-dimensional", "raised_atoms": 1, "distances_between_neighbours_ang": [2.57, 2.59, 2.73, 2.73, 2.93, 2.94, 3.09, 3.1], "each_atom's_nearest_in_the_slab_ang": ["Ti 2.52", "Ti 2.56, Ti 2.89", "Ti 2.51", "Ti 3.96", "Ti 2.56, Ti 2.90"], "heights_over_the_clean_slab's_highest_atom_but_H_ang": [1.92, 2.34, 1.83, 3.71, 2.35], "largest_move_of_a_slab_atom_but_H_ang": 0.57, "atoms'_Hirshfeld_moments_muB": [0.0, 0.0, 0.0, 0.0, 0.0], "moment_of_the_cell_muB": 12.6, "work_function_eV": 4.23, "binding_within_the_cluster_lifted_off_and_frozen_eV": 9.05, "binding_of_that_frozen_cluster_to_the_slab_eV": 10.65, "distance_to_its_periodic_image_ang": 6.9, "atoms_from_its_middle_ang": ["Al 1.62 0.94 -0.51", "Al 1.11 -2.09 -0.09", "Al -1.52 -0.87 -0.60", "Al 0.03 0.01 1.28", "Al -1.25 2.00 -0.08"], "nearest_slab_atoms_ang": ["Ti -2.32 -1.34 -2.93", "Ti 2.42 1.40 -2.85", "Ti -0.56 1.27 -2.43", "Ti 0.82 -1.11 -2.43", "Ti 2.15 -3.55 -2.35", "Ti -2.01 3.64 -2.34", "Ti -0.67 -3.47 -2.21", "Ti -3.34 1.16 -2.21", "Ti 0.85 3.60 -2.16", "Ti 3.54 -1.06 -2.15"]}}, "lone_adatom": {"binding_against_the_free_atom_eV": {"PBEsol": 3.92, "r²SCAN+rVV10": 3.66, "RPBE": 3.26}, "in_PBEsol": {"each_atom's_nearest_in_the_slab_ang": ["Ti 2.60, Ti 2.67, Ti 2.67"], "heights_over_the_clean_slab's_highest_atom_but_H_ang": [1.96], "largest_move_of_a_slab_atom_but_H_ang": 0.18, "atoms'_Hirshfeld_moments_muB": [0.0], "moment_of_the_cell_muB": 14.7, "work_function_eV": 4.37}}, "free_atom's_unpaired_electrons": {"PBEsol": 1.0, "r²SCAN+rVV10": 1.0, "RPBE": 1.0}, "bulk_metal_cohesive_energy_eV": {"PBEsol": 3.81, "r²SCAN+rVV10": 3.74, "RPBE": 3.16}, "clean_slab_in_PBEsol": {"work_function_eV": 4.47}, "other_runs": "Those of the lone adatom, the clean slab and the other references are in this pair's record of two atoms, and each smaller cluster's in its own.", "notes_on_the_results": {"doubts": ["With 4 and 5 Al a learned potential gave a lower structure that came too near its periodic image, such as an endless chain, so a larger cell may hold a lower and longer shape.", "The program questioned the state or energy of the lone adatom in PBEsol (unconfirmed_state), the flat cluster of 4 in PBEsol (unconfirmed_state), the flat cluster in PBEsol (unconfirmed_state), the heaped cluster in PBEsol (unconfirmed_state) and the clean slab in PBEsol (unconfirmed_state).", "The clean slab is magnetic in PBEsol, r²SCAN+rVV10 and RPBE, which may be an artefact, and the energies there include whatever of that magnetism the metal quenches."]}, "run_times": ["search for a cluster's structures on the learned potential PET-MAD-S v1.6.0 (69 atoms): 455 s on 8 vCPUs (Intel Xeon).", "search for a cluster's structures on the learned potential PET-OMat-S v1.0.0 (69 atoms): 341 s on 8 vCPUs (Intel Xeon).", "PBEsol points of a first look at a cluster (first steps chosen on PET-MAD-S v1.6.0, corrected to them), in the DFT code, 6 runs (69 atoms): 168 to 1,110 s each on 8 vCPUs (AMD EPYC, Intel Xeon).", "PBEsol points of a first look at a cluster (first steps chosen on PET-OMat-S v1.0.0, corrected to them), in the DFT code, 7 runs (69 atoms): 161 to 999 s each on 8 vCPUs (AMD EPYC, Intel Xeon).", "PBEsol points that relax a cluster (first steps chosen on PET-OMat-S v1.0.0, corrected to them), in the DFT code, 2 runs (69 atoms): 214 to 381 s each on 8 vCPUs (AMD EPYC, Intel Xeon).", "PBEsol points that relax a cluster (first steps chosen on PET-MAD-S v1.6.0, corrected to them), in the DFT code (69 atoms): 745 s on 8 vCPUs (AMD EPYC).", "PBEsol points that relax a cluster, with the search for lower states (first steps chosen on PET-OMat-S v1.0.0, corrected to them), in the DFT code (69 atoms): 1,758 s on 16 vCPUs (AMD EPYC).", "PBEsol points that relax a cluster, with the search for lower states (first steps chosen on PET-MAD-S v1.6.0, corrected to them), in the DFT code, 2 runs (69 atoms): 1,173 to 3,741 s each on 16 vCPUs (AMD EPYC, Intel Xeon).", "r²SCAN+rVV10 points that relax a cluster, with the search for lower states (first steps chosen on PET-OMat-S v1.0.0, corrected to them), in the DFT code (69 atoms): 1,845 s on 16 vCPUs (Intel Xeon).", "RPBE points that relax a cluster, with the search for lower states (first steps chosen on PET-OMat-S v1.0.0, corrected to them), in the DFT code (69 atoms): 1,923 s on 16 vCPUs (Intel Xeon).", "PBEsol single points of a cluster lifted off its slab, with the search for lower states, in the DFT code, 2 runs (5 atoms): 29 to 91 s each on 8 vCPUs (AMD EPYC, AMD EPYC 9755).", "r²SCAN+rVV10 points that relax a cluster, with the search for lower states (first steps chosen on PET-MAD-S v1.6.0, corrected to them), in the DFT code (69 atoms): 1,946 s on 16 vCPUs (AMD EPYC 9755).", "RPBE points that relax a cluster, with the search for lower states (first steps chosen on PET-MAD-S v1.6.0, corrected to them), in the DFT code (69 atoms): 1,007 s on 16 vCPUs (AMD EPYC)."]}